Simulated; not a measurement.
{"series": "N replaced by 3 F (1/2 for each (1×1) cell), on bare (10-10) faces of the class: nitride", "what_changes": "the material, and with it the slab's cell and thickness", "about": "These values are gathered from the members' own records, and the series may have further members that aren't given here. A pair of members is compared in the methods that have both. The methods disagree on it if two put it in opposite orders, each by more than any stated margin, and it's otherwise too close to tell if one is within that margin. Signs are counted likewise. A percentage is null where the mean size is within the margin. Agreement between methods doesn't show that they're right.", "quantities": [{"quantity": "the mean energy of N(surface) + 3 HF(g) → 3 F(surface) + NH₃(g), in eV", "methods_and_checks": ["r²SCAN+rVV10, on the lowest structures that a search on learned potentials and DFT's relaxations found. A mean or a change counts from the starting surface. RPBE, rev-vdW-DF2 and HSE06 are single points on the r²SCAN+rVV10 structures and lattice, and of those only rev-vdW-DF2 has dispersion. The cell keeps the untreated lattice, so a modified layer can be strained. Energies have no zero-point, thermal or spin–orbit terms, and none is a barrier. These values haven't been checked against measurements."], "members": [{"member": "bare AlN(10-10), at 3.2 per nm²", "note": "The added atoms lie on the surface, and break none of its back bonds. New bonds among the surface's own atoms: 3 Al–N.", "r²SCAN+rVV10": -6.21, "RPBE": -5.37, "rev-vdW-DF2": -5.7, "HSE06": -5.72}, {"member": "bare GaN(10-10), at 3.0 per nm²", "note": "The added atoms lie on the surface, and break none of its back bonds.", "r²SCAN+rVV10": -3.8, "RPBE": -2.98, "rev-vdW-DF2": -3.3, "HSE06": -3.33}], "agreement": {"margin": 0.03, "all methods": {"on_each_member's_sign": {"agree": 2, "disagree": 0}, "on_each_pair's_order": {"agree": 1, "disagree": 0}}, "RPBE against r²SCAN+rVV10": {"on_each_member's_sign": {"agree": 2, "disagree": 0}, "on_each_pair's_order": {"agree": 1, "disagree": 0}, "mean_difference": 0.83, "mean_absolute_difference_as_percent_of_the_mean_size": 16.6, "mean_absolute_difference_in_changes_between_members_as_percent_of_their_mean_size": 0.8}, "rev-vdW-DF2 against r²SCAN+rVV10": {"on_each_member's_sign": {"agree": 2, "disagree": 0}, "on_each_pair's_order": {"agree": 1, "disagree": 0}, "mean_difference": 0.505, "mean_absolute_difference_as_percent_of_the_mean_size": 10.1, "mean_absolute_difference_in_changes_between_members_as_percent_of_their_mean_size": 0.4}, "HSE06 against r²SCAN+rVV10": {"on_each_member's_sign": {"agree": 2, "disagree": 0}, "on_each_pair's_order": {"agree": 1, "disagree": 0}, "mean_difference": 0.48, "mean_absolute_difference_as_percent_of_the_mean_size": 9.6, "mean_absolute_difference_in_changes_between_members_as_percent_of_their_mean_size": 0.8}}}, {"quantity": "the rise of the vacuum level over the slab's inside, in eV", "methods_and_checks": ["r²SCAN+rVV10, on the lowest structures that a search on learned potentials and DFT's relaxations found. A mean or a change counts from the starting surface. RPBE, rev-vdW-DF2 and HSE06 are single points on the r²SCAN+rVV10 structures and lattice, and of those only rev-vdW-DF2 has dispersion. The cell keeps the untreated lattice, so a modified layer can be strained. Energies have no zero-point, thermal or spin–orbit terms, and none is a barrier. These values haven't been checked against measurements."], "members": [{"member": "bare AlN(10-10), at 3.2 per nm²", "r²SCAN+rVV10": 3.55, "RPBE": 3.47, "rev-vdW-DF2": 3.38, "HSE06": 3.76}, {"member": "bare GaN(10-10), at 3.0 per nm²", "r²SCAN+rVV10": 3.26, "RPBE": 3.19, "rev-vdW-DF2": 3.1, "HSE06": 3.51}], "agreement": {"margin": 0.03, "all methods": {"on_each_member's_sign": {"agree": 2, "disagree": 0}, "on_each_pair's_order": {"agree": 1, "disagree": 0}}, "RPBE against r²SCAN+rVV10": {"on_each_member's_sign": {"agree": 2, "disagree": 0}, "on_each_pair's_order": {"agree": 1, "disagree": 0}, "mean_difference": -0.075, "mean_absolute_difference_as_percent_of_the_mean_size": 2.2, "mean_absolute_difference_in_changes_between_members_as_percent_of_their_mean_size": 3.4}, "rev-vdW-DF2 against r²SCAN+rVV10": {"on_each_member's_sign": {"agree": 2, "disagree": 0}, "on_each_pair's_order": {"agree": 1, "disagree": 0}, "mean_difference": -0.165, "mean_absolute_difference_as_percent_of_the_mean_size": 4.8, "mean_absolute_difference_in_changes_between_members_as_percent_of_their_mean_size": 3.4}, "HSE06 against r²SCAN+rVV10": {"on_each_member's_sign": {"agree": 2, "disagree": 0}, "on_each_pair's_order": {"agree": 1, "disagree": 0}, "mean_difference": 0.23, "mean_absolute_difference_as_percent_of_the_mean_size": 6.8, "mean_absolute_difference_in_changes_between_members_as_percent_of_their_mean_size": 13.8}}}]}